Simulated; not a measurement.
{"reaction": "SiH2Cl2 + N2H4 → SiHCl2NHNH2 + H2", "what": "Protolysis in the gas: the NH2NH of N2H4 takes the place of H on Si, and that leaves with its H.", "about": "One reaction of two uncharged molecules in the gas. The first is a precursor for atomic layer or chemical vapour deposition, a fragment of one or the product of its earlier exchanges, and the other a co-reactant, etchant, by-product or radical that it may meet. Such reactions run where doses overlap, and are only analogues of those on a surface. The reaction was listed by rule, so the same pair may react faster in another way, and its molecules may never have been made. Each is taken as a monomer, though some, such as BH3 and many of Al's, dimerise. Formulas show which atoms are joined, and no multiple bonds.", "method": {"program": "PySCF 2.15.1, in Gaussian basis sets with density fitting. Elements beyond Kr have scalar-relativistic core potentials, and lighter ones no relativity.", "search": "The learned potential OrbMol-v2 searched each molecule's shapes, conformers and spins. It sought the path from random guesses with the bonds half made, and by drawing the free molecules together, and followed each saddle down on both sides. Isomers of one complex are taken to interconvert freely.", "structures": "The lowest few forms of each molecule and the lowest path's saddles were relaxed in ωB97X-D3(BJ), in def2-TZVP with def2-SVP on C and H. So were that path's intermediates, and the reactants' complex and the deepest one where the potential binds them by over 34 kJ/mol, in one whole spin. That functional also gave the harmonic vibrations (by finite differences), the dipoles, the Mayer bond orders and the Hirshfeld charges, whose free atoms are spherical, spin-restricted Hartree–Fock ones.", "energies": "Single points on those structures in def2-TZVPD, with no counterpoise correction. ωB97M-V is the main method, and each molecule has the spin that is lowest in it. Open shells are unrestricted, and so is a singlet saddle, pair's complex or molecule with a partly filled d shell, where ωB97X-D3(BJ) finds that lower. Those states were tested for stability only in that functional, from which the others start. The d⁰ molecules of Cr, Ru and Os were tested too, unless a doubt says otherwise, but are taken as open shells only where all four functionals prefer that by 8 kJ/mol or more, since exact exchange favours it. Other singlet molecules are restricted and untested. r²SCAN has no exact exchange, and usually puts barriers too low. Spin–orbit coupling is left out, but for the levels of free O, OH and halogen atoms, which are from separate first-order PBE0 runs in our DFT code.", "CCSD(T)": "On restricted Hartree–Fock orbitals with a frozen core, in def2-TZVPP, plus MP2's change on going to def2-QZVPP. It isn't extrapolated to a complete basis. Transition metals' outer s and p shells, and the d shells of Ga to Br and In to I, are correlated in these valence bases with no counterpoise correction, which overbinds their saddles and complexes (by up to 26 kJ/mol, or 39%, in a few tests in MP2).", "thermal_terms": "Ideal gases at 1 bar, of rigid rotors with unscaled harmonic vibrations, each in one conformer. The entropy of modes under about 100 cm⁻¹ is damped by Grimme's formula. All the methods share these terms.", "rates": "Transition-state theory from the free reactants over each saddle, with Eckart's tunnelling. That is in series with their meeting, as hard spheres 5 Å across, and with the products' parting, by detailed balance with such a meeting (or for a single product, with its falling apart at kT/h). They're forward rates, in the limit of high pressure, with any complex in a steady state. An error of 10 kJ/mol changes one eightfold at 300 °C. The shared entropies' error can be tenfold too, and isn't in the spread."}, "known_errors": ["Against measurements on small molecules, ωB97M-V missed three of our five marks. Its reaction enthalpies are off by 7 kJ/mol on average (8%) in 27 cases with no transition metal, which passed, and by 20 (24%) in 14 with one, which missed. Its 16 rates of abstraction are off threefold on average, which passed. Its 12 other rates are off twentyfold, and their changes between like cases by 106%, which missed. The worst are its only two of transition metals: Ti(NMe2)4 with NH3 is ten million times too slow, for no known reason, and Fe(CO)4 with H2, which changes spin, 20,000 times too fast. Its 20 activation energies are off by 7 kJ/mol (42%), which missed. In that order CCSD(T), which lacks that Ti case, is off by 6%, 16%, elevenfold, eightfold and 21%. Four more cases have no calculated rate. Nearly all the rates are of silanes and germanes, and none is of Mo, W, Ru, Rh or Ir, nor of an exchange between centres, a silylation, an addition to an oxo or a transfer of O.", "In 47 random cases with a rate, most of them small, a separate search from other random starts gave one over ten times higher in 1 (2%), by 300,000 times, and over ten times lower in 2.", "DFT refines only the potential's lowest saddle for a stage, unless that fails. "], "molecules": {"SiH2Cl2": {"spin": "singlet", "reacting_bonds": ["Si–H 1.47 Å, order 0.94"], "charges_e": ["Si +0.35"], "dipole_D": 1.23, "symmetry_number": 2}, "N2H4": {"spin": "singlet", "reacting_bonds": ["H–N 1.02 Å, order 0.99"], "dipole_D": 2.04, "symmetry_number": 2}, "SiHCl2NHNH2": {"spin": "singlet", "reacting_bonds": ["Si–N 1.70 Å, order 1.20; summed over that group's 2 donor atoms, 1.25"], "charges_e": ["Si +0.38"], "dipole_D": 3.19, "symmetry_number": 1}, "H2": {"spin": "singlet", "reacting_bonds": ["H–H 0.76 Å, order 1.00"], "dipole_D": 0.0, "symmetry_number": 2}}, "reaction_enthalpy_at_298_K_kJ_mol": {"ωB97M-V": -65.5, "PW6B95-D3(BJ)": -63.1, "PBE0-D3(BJ)": -60.8, "r²SCAN-D4": -69.1, "CCSD(T)": -63.3, "range": "8.3 kJ/mol, 13% of their mean size", "signs": "agree"}, "of_which_zero_point_kJ_mol": -19.8, "reaction_entropy_at_298_K_J_mol_K": -33.9, "ωB97M-V_reaction_free_energy_at_1_bar_kJ_mol": {"100 °C": -52.7, "200 °C": -49.7, "300 °C": -47.1, "400 °C": -44.8}, "paths": [{"whole_spin": "singlet", "tries": 264, "path": "The lowest found. A lower one may exist.", "stages": [{"saddle_between": "the reactants' complex and the products' complex, by descents in DFT", "imaginary_mode_cm-1": "1492i", "enthalpy_over_the_free_reactants_at_298_K_kJ_mol": {"ωB97M-V": 126.4, "PW6B95-D3(BJ)": 124.6, "PBE0-D3(BJ)": 110.4, "r²SCAN-D4": 105.9, "CCSD(T)": 135.0, "range": "29.1 kJ/mol, 24% of their mean size", "signs": "agree"}, "of_which_zero_point_kJ_mol": -7.2, "entropy_at_298_K_J_mol_K": -161.0, "parting": ["Si–H 1.80 Å, order 0.51", "H–N 1.25 Å, order 0.44"], "forming": ["Si–N 1.84 Å, order 0.84; summed over that group's 2 donor atoms, 0.88", "H–H 1.10 Å, order 0.41"], "other_bonds_between_the_two": ["Si–H 1.89 Å, order 0.18"], "charge_on_the_first_reactants_atoms_e": -0.17, "structure_Å": "Cl 0.00 0.00 0.00; Si 0.89 -0.85 -1.73; H 1.56 -1.26 -3.35; H -0.14 -1.85 -2.02; Cl 2.71 -1.36 -0.93; N -0.33 1.56 -2.77; H -1.06 1.15 -3.34; H -0.68 1.60 -1.81; N 0.78 0.66 -2.78; H 1.64 1.21 -2.76; H 1.10 -0.28 -3.53"}], "lowest_complexes_found": [{"what": "the reactants' complex", "enthalpy_over_the_free_reactants_at_298_K_kJ_mol": {"ωB97M-V": -26.1, "PW6B95-D3(BJ)": -24.4, "PBE0-D3(BJ)": -28.9, "r²SCAN-D4": -27.6, "range": "4.5 kJ/mol, 17% of their mean size", "signs": "agree"}, "entropy_at_298_K_J_mol_K": -147.7, "parting": ["Si–H 1.48 Å, order 0.93", "H–N 1.02 Å, order 0.96"], "forming": ["Si–N 2.28 Å, order 0.37", "H–H 2.59 Å, order 0.00"], "charge_on_the_first_reactants_atoms_e": -0.21}]}], "rates": {"°C": [100, 200, 300, 400], "log10_rate_constant_cm3_per_molecule_and_s": {"ωB97M-V": [-31.7, -28.2, -25.7, -24.0], "PW6B95-D3(BJ)": [-31.4, -28.0, -25.6, -23.8], "PBE0-D3(BJ)": [-29.5, -26.4, -24.3, -22.7], "r²SCAN-D4": [-28.9, -25.9, -23.9, -22.4], "CCSD(T)": [-32.9, -29.1, -26.5, -24.6], "range": [4.0, 3.2, 2.6, 2.2]}, "ωB97M-V_log10_chance_per_collision": [-22.4, -18.9, -16.5, -14.8], "ωB97M-V_limited_at_300_°C_by": "a saddle", "ωB97M-V_tunnelling_factor_at_the_highest_saddle": [6.8, 2.8, 1.9, 1.6]}, "run_times": ["search over shapes, conformers and spins, with the learned potential OrbMol-v2, 4 runs (2 to 9 atoms): 12 to 25 s each on 4 vCPUs (AMD EPYC, Intel Xeon).", "ωB97X-D3(BJ) relaxations and vibrations, and single points in four functionals, in PySCF, 3 runs (2 to 6 atoms): 8 to 66 s each on 4 vCPUs (AMD EPYC).", "ωB97X-D3(BJ) relaxations and vibrations, and single points in four functionals, in PySCF (9 atoms): 245 s on 8 vCPUs (AMD EPYC).", "search for a reaction's path, with the learned potential OrbMol-v2, 2 runs (11 atoms): 273 to 450 s each on 16 vCPUs (AMD EPYC).", "ωB97X-D3(BJ) saddle search and vibrations, and single points in four functionals, in PySCF (11 atoms): 837 s on 8 vCPUs (AMD EPYC).", "ωB97X-D3(BJ) relaxation of a complex, its vibrations, and single points in four functionals, in PySCF (11 atoms): 377 s on 8 vCPUs (AMD EPYC).", "CCSD(T) in a triple-zeta basis, and MP2 in that and a quadruple-zeta one, in PySCF, 2 runs (9 to 11 atoms): 208 to 559 s each on 8 vCPUs (Intel Xeon).", "CCSD(T) in a triple-zeta basis, and MP2 in that and a quadruple-zeta one, in PySCF, 3 runs (2 to 6 atoms): 4 to 63 s each on 4 vCPUs (AMD EPYC)."]}